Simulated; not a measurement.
{"formula": "La4SiAs2", "space_group": "I-42d", "property": "plasma frequency and Fermi velocity", "method": {"name": "r²SCAN+rVV10", "program": "The DFT code and BoltzTraP2 26.3.1", "known_error": "In our tests on 28 metals, its plasma frequencies missed the measured ones by 13% in the median and were mostly too high, most of all in the magnets Fe and FeSn, at 1.7 and 2.6 times the measured."}, "notes": ["BoltzTraP2 interpolated the bands from 138 irreducible k-points. The sums over the Fermi surface are at 300 K, without spin–orbit coupling. The plasma frequency is Drude's, unscreened. All electrons are taken to have one mean free path λ, which isn't calculated. Correlations that make electrons heavier are left out."], "structure": {"cell": {"a": 9.215, "c": 9.225}, "sites": [["La", "16e", 0.0662, 0.1828, 0.3056], ["Si", "4a", 0, 0, 0], ["As", "8d", 0.3753, 0.25, 0.125]], "relaxed_in": "r²SCAN+rVV10", "starting_structure": "a guess, made by putting other elements into another crystal's structure, and relaxing or resizing it with learned potentials"}, "values": {"plasma_frequency_eV": 2.04, "rms_fermi_velocity_1e5_m_per_s": 2.07, "resistivity_times_mean_free_path_1e-16_ohm_m2": 26.6}, "ground_state": {"method": "r²SCAN+rVV10", "program": "dft", "energy_above_hull_meV_per_atom": 13, "magnetic_order": "none"}, "notes_on_the_results": {"notes": ["On their own k-mesh, these sums have 1.04 states per eV and atom at the Fermi level."]}, "run_times": {"this_property": ["r²SCAN+rVV10 single point with band energies, 5 runs (14 atoms, 5×5×5 k-mesh): from 22 s (bands at 60 k-points) to 63 s (bands at 320 k-points) on 16 vCPUs, summing to 3.4 min.", "BoltzTraP2, band interpolation and Boltzmann transport, 3 runs (14 atoms, 6 bands): from 3 s (27 irreducible k-points) to 5 s (138 irreducible k-points) on 4 vCPUs (Intel Xeon), summing to 11 s.", "Together these used 55 vCPU-minutes."]}}